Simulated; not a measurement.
{"formula": "Ba2TmO3F", "space_group": "P4/nmm", "property": "band gap", "method": {"name": "HSE06, without phonons or spin–orbit coupling", "program": "our DFT code", "known_error": "In our tests on crystals other than halides to which it gave 4 to 6 eV, HSE06 missed 14 measured band gaps by 0.4 eV on average, nearly always too narrow, and 28 edges of absorption by as much, either way."}, "notes": ["Real 4f levels can lie within the gap, and absorb light below it.", "The remaining notes are on the crystal's structure and ground state.", "Tm is calculated as trivalent, with its 4f electrons held in the core, so their moment and levels are left out. Its PAW file is pslibrary's, regenerated with an added f projector that was set by agreement with VASP.", "Tm's empty 4f level may really lie below the conduction band, and narrow the gap."], "structure": {"origin_choice": 2, "cell": {"a": 4.306, "c": 13.624}, "sites": [["Ba", "2c", 0.25, 0.25, 0.1022], ["Ba", "2c", 0.25, 0.25, 0.38], ["Tm", "2c", 0.25, 0.25, 0.7602], ["O", "2c", 0.25, 0.25, 0.9164], ["O", "4f", 0.75, 0.25, 0.2626], ["F", "2c", 0.25, 0.25, 0.5773]], "relaxed_in": "r²SCAN", "starting_structure": "a guess, made by putting other elements into another crystal's structure, and relaxing or resizing it with learned potentials"}, "values": {"band_gap_eV": 4.98, "gap_type": "direct", "valence_top_at": "Γ", "conduction_bottom_at": "Γ", "least_direct_gap_eV": 4.98}, "ground_state": {"method": "r²SCAN", "program": "our DFT code", "energy_above_hull_meV_per_atom": 0, "band_gap_eV": 3.92, "magnetic_order_without_4f_moments": "none"}, "notes_on_the_results": {"notes": ["The valence bands are as high at Z, to within 0.01 eV."]}, "run_times": {"this_property": ["Our DFT code, HSE06 single point with band energies (14 atoms, 18 k-points, bands at 5 k-points): 62 s on 16 vCPUs (Intel Xeon)."]}}